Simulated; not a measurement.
{"property": "how strain changes a point defect's energies", "host": "zinc-blende BN", "formula": "BN", "defect": "a vacancy of N", "symbol": "v_N", "method": "Plane-wave PAW DFT, in a supercell of 256 sites with one k-point away from Γ, Gaussian smearing of 0.01 eV and no symmetry, at 0 K and without vibrations, dispersion or spin–orbit coupling. Each charge starts from its own lowest site, structure and spin, which a search of many sites, rebonded shapes and random moves had found in r²SCAN and HSE06, without strain and with an older build. Other low shapes or spins were tried again here, and any that came lower was taken. HSE06 relaxed the atoms to 0.005 eV/Å without strain, and to 0.01 at each strain of the series. DD-r²SCAN and r²SCAN each moved the atoms again, without strain. Each method has its own lattice and elastic constants, and its cutoff's middle is 510 eV in HSE06, 570 eV in DD-r²SCAN and 570 eV in r²SCAN. DD-r²SCAN is a dielectric-dependent global hybrid on r²SCAN, whose 22.4% of exact exchange is the inverse of r²SCAN's optical permittivity. G₀W₀ gives only the slope of the host's gap, on r²SCAN's orbitals and lattice and among 6×6×6 k-points. Each relaxed cell was searched for lower electronic states, with an open shell's net spin held. A strained one starts from the unstrained structure and magnetic order, so another form may come lower under strain. Dipoles come from the stress less the perfect supercell's, averaged over the defect's own symmetry. Charged formation energies have Kumagai and Oba's correction, with r²SCAN's static permittivity and its slope in the strain. Their dipoles take the band edge's own slope, in place of the program's estimated offset.", "known_error": "Against measurements, and as a share of their mean size, HSE06 missed the volumes of 12 dopants in Si, Ge, GaAs and diamond by 20% on average, the pressure shifts of 16 levels in Si, Ge, GaAs and InP by 19%, and the traceless dipoles of 6 defects in Si and diamond by 26%, with every clear sign right. Most of those levels' shifts are largely the band's own. No other host was checked, and so no oxide or nitride.", "definitions": "Strain and stress are positive in tension. The conventional cell's a lies along x and its b in the plane of x and y, and tensors are listed as xx, yy, zz, yz, xz and xy. The elastic dipole is minus the formation energy's slope in the strain, with the atoms' chemical potentials fixed. The relaxation volume is that energy's slope in the pressure, where 1 Å³ is 6.24 meV/GPa. It's the crystal's change of volume at a fixed number of sites. An atom's listed neighbours are only its nearest, and may leave out bonds that are over about a tenth longer. So these volumes and the series leave out the new site that a vacancy's atom may take elsewhere, which its formation volume and enthalpy would include. A charged defect's values depend on where its electrons go, and have the Fermi level tied to the valence band's top unless they name the conduction band. Where a strain splits either edge, dipoles and slopes take its mean, while the series takes the highest valence state and the lowest conduction one. Under biaxial strain the crystal is a film on the named plane with a free face, and under uniaxial stress a bar along the named direction with free sides, both by linear elasticity. Slopes are for the printed orientation under each equivalent plane or direction. The series takes at each sign the one that lowers the energy most, as if the defect could turn. Each charge is oriented and turned by itself, so the difference of two charges' printed slopes needn't be a level's.", "notes": ["By the search it can also take the charge +2 and +3, at which it wasn't strained."], "host_crystal": {"space_group": "F-43m", "a_b_c_Å": {"HSE06": [3.596, 3.596, 3.596], "DD-r²SCAN": [3.592, 3.592, 3.592], "r²SCAN": [3.61, 3.61, 3.61]}, "volume_per_atom_Å3": {"HSE06": 5.81, "DD-r²SCAN": 5.79, "r²SCAN": 5.88}, "bulk_modulus_GPa": {"HSE06": 404, "DD-r²SCAN": 411, "r²SCAN": 390}, "elastic_constants_in_HSE06_GPa": {"C11": 841, "C12": 186, "C44": 482}, "band_gap_eV": {"HSE06": 5.8, "DD-r²SCAN": 6.7, "r²SCAN": 5.0}, "gap_under_pressure_meV_per_GPa": {"HSE06": 3.3, "DD-r²SCAN": 3.8, "r²SCAN": 3.3, "G₀W₀": 5.0}, "dipole_to_add_per_unit_charge_for_the_conduction_band_in_HSE06_eV": [1.3, 1.3, 1.3, 0.0, 0.0, 0.0]}, "states": [{"charge": 1, "net_spin_μB": 0, "structure_in_HSE06": {"point_group_within_0.04_Å": "-43m", "in_words": "A site of N, which in the perfect crystal has 4 neighbours at a mean 1.56 Å, is empty, with 4 B at 1.65 Å from its middle.", "nearest_atoms_Å": ["B -0.95 0.95 -0.95", "B -0.95 -0.95 0.95", "B 0.95 0.95 0.95", "B 0.95 -0.95 -0.95"]}, "elastic_dipole_eV": {"HSE06": [-2.1, -2.1, -2.1, 0.0, 0.0, 0.0], "DD-r²SCAN": [-2.1, -2.1, -2.1, 0.0, 0.0, 0.0], "r²SCAN": [-1.8, -1.8, -1.8, 0.0, 0.0, 0.0]}, "relaxation_volume_Å3": {"HSE06": -0.8, "DD-r²SCAN": -0.8, "r²SCAN": -0.7}, "relaxation_volume_with_the_Fermi_level_at_the_conduction_band_Å3": {"HSE06": -0.3, "DD-r²SCAN": -0.2, "r²SCAN": -0.2}, "slopes_of_the_formation_energy": {"meV_per_%_of_biaxial_strain": {"(0 0 1), (0 1 0), (1 0 0)": {"HSE06": 33, "DD-r²SCAN": 33, "r²SCAN": 29}}, "meV_per_%_of_strain_under_uniaxial_stress": {"[1 1 0], [1 -1 0], [1 0 -1], [0 1 1], [0 1 -1], [1 0 1]": {"HSE06": 17, "DD-r²SCAN": 17, "r²SCAN": 14}}}}, {"charge": 0, "net_spin_μB": 1, "structure_in_HSE06": {"point_group_within_0.04_Å": "-42m", "in_words": "A site of N, which in the perfect crystal has 4 neighbours at a mean 1.56 Å, is empty, with 4 B at 1.57 Å from its middle. The largest moments, in μB, are 0.15 on B, 0.15 on B, 0.15 on B and 0.15 on B.", "nearest_atoms_Å": ["B -0.99 -0.86 0.86", "B -0.99 0.86 -0.86", "B 0.99 0.86 0.86", "B 0.99 -0.86 -0.86"]}, "elastic_dipole_eV": {"HSE06": [7.6, -8.7, -8.7, 0.0, 0.0, 0.0], "DD-r²SCAN": [8.0, -8.7, -8.7, 0.0, 0.0, 0.0], "r²SCAN": [7.7, -8.0, -8.0, 0.0, 0.0, 0.0]}, "relaxation_volume_Å3": {"HSE06": -1.3, "DD-r²SCAN": -1.2, "r²SCAN": -1.1}, "slopes_of_the_formation_energy": {"meV_per_%_of_biaxial_strain": {"(0 0 1), (0 1 0)": {"HSE06": -27, "DD-r²SCAN": -30, "r²SCAN": -30}, "(1 0 0)": {"HSE06": 207, "DD-r²SCAN": 208, "r²SCAN": 193}}, "meV_per_%_of_strain_under_uniaxial_stress": {"[1 1 0], [1 -1 0], [1 0 -1], [1 0 1]": {"HSE06": -14, "DD-r²SCAN": -15, "r²SCAN": -15}, "[0 1 1], [0 1 -1]": {"HSE06": 104, "DD-r²SCAN": 105, "r²SCAN": 97}}}}, {"charge": -1, "net_spin_μB": 0, "structure_in_HSE06": {"point_group_within_0.04_Å": "-42m", "in_words": "A site of N, which in the perfect crystal has 4 neighbours at a mean 1.56 Å, is empty, with 4 B at 1.46 Å from its middle. The host's other largest moves are B by 0.31 Å, B by 0.31 Å, B by 0.31 Å and B by 0.31 Å.", "nearest_atoms_Å": ["B -1.06 0.71 -0.71", "B 1.06 0.71 0.71", "B 1.06 -0.71 -0.71", "B -1.06 -0.71 0.71"]}, "elastic_dipole_eV": {"HSE06": [18.9, -13.7, -13.7, 0.0, 0.0, 0.0], "DD-r²SCAN": [20.1, -13.5, -13.5, 0.0, 0.0, 0.0], "r²SCAN": [19.2, -12.8, -12.8, 0.0, 0.0, 0.0]}, "relaxation_volume_Å3": {"HSE06": -1.1, "DD-r²SCAN": -0.9, "r²SCAN": -0.9}, "relaxation_volume_with_the_Fermi_level_at_the_conduction_band_Å3": {"HSE06": -1.6, "DD-r²SCAN": -1.5, "r²SCAN": -1.4}, "slopes_of_the_formation_energy": {"meV_per_%_of_biaxial_strain": {"(0 0 1), (0 1 0)": {"HSE06": -112, "DD-r²SCAN": -124, "r²SCAN": -118}, "(1 0 0)": {"HSE06": 357, "DD-r²SCAN": 357, "r²SCAN": 338}}, "meV_per_%_of_strain_under_uniaxial_stress": {"[1 1 0], [1 -1 0], [1 0 -1], [1 0 1]": {"HSE06": -57, "DD-r²SCAN": -62, "r²SCAN": -59}, "[0 1 1], [0 1 -1]": {"HSE06": 180, "DD-r²SCAN": 180, "r²SCAN": 170}}}}], "levels": [{"transition": "(+1/0)", "above_the_valence_band_eV": {"HSE06": 4.64, "DD-r²SCAN": 5.03, "r²SCAN": 3.97}, "growth_of_its_distance_from_the_valence_band_meV_per_GPa": {"HSE06": -3, "DD-r²SCAN": -3, "r²SCAN": -3}, "growth_of_its_distance_from_the_conduction_band_meV_per_GPa": {"HSE06": 6, "DD-r²SCAN": 6, "r²SCAN": 6}}, {"transition": "(0/-1)", "above_the_valence_band_eV": {"HSE06": 4.68, "DD-r²SCAN": 5.19, "r²SCAN": 4.14}, "growth_of_its_distance_from_the_valence_band_meV_per_GPa": {"HSE06": 1, "DD-r²SCAN": 2, "r²SCAN": 2}, "growth_of_its_distance_from_the_conduction_band_meV_per_GPa": {"HSE06": 2, "DD-r²SCAN": 2, "r²SCAN": 2}}], "agreement_of_the_methods": "Each of the defect's volumes and slopes has 3 methods. Of the 15 that aren't close to zero, they agree on every sign, and their range is a median 9% of the largest size.", "series_in_HSE06": {"hydrostatic_pressure": {"volume_change_%": [-1.5, 0.0, 1.5], "pressure_GPa": [6.24, 0.0, -5.89], "band_gap_eV": [5.824, 5.805, 5.784], "charge_+1": {"change_in_formation_energy_meV": [-36, 0, 26], "the_same_at_the_conduction_band_meV": [-16, 0, 5], "mean_distance_from_an_empty_site_of_N_to_its_neighbours_Å": [1.633, 1.649, 1.666]}, "charge_0": {"change_in_formation_energy_meV": [-54, 0, 43], "mean_distance_from_an_empty_site_of_N_to_its_neighbours_Å": [1.552, 1.568, 1.585]}, "charge_-1": {"change_in_formation_energy_meV": [-49, 0, 36], "mean_distance_from_an_empty_site_of_N_to_its_neighbours_Å": [1.446, 1.458, 1.469]}, "(+1/0)_above_the_valence_band_eV": [4.617, 4.636, 4.653], "(0/-1)_above_the_valence_band_eV": [4.682, 4.677, 4.669]}, "biaxial_strain_on_(0 0 1)_unless_another_is_named": {"strain_%": [-2.0, -1.0, 0.0, 1.0, 2.0], "stress_GPa": [-20.32, -9.8, 0.0, 9.12, 17.6], "volume_change_per_unit_strain": 1.56, "band_gap_eV": [5.566, 5.687, 5.805, 5.522, 5.257], "rise_of_the_valence_top_beyond_its_mean_slope_meV": [110, 52, 0, 95, 186], "what_spin–orbit_coupling_would_add_to_that_rise_meV": [-1, -1, 0, -8, -7], "charge_+1": {"change_in_formation_energy_meV": [-7, 7, 0, 115, 203], "the_same_at_the_conduction_band_meV": [-245, -110, 0, -167, -345], "mean_distance_from_an_empty_site_of_N_to_its_neighbours_Å": [1.615, 1.632, 1.649, 1.666, 1.684]}, "charge_0": {"plane": ["(1 0 0)", "(1 0 0)", null, "(0 0 1)", "(0 0 1)"], "change_in_formation_energy_meV": [-488, -225, 0, -35, -83], "mean_distance_from_an_empty_site_of_N_to_its_neighbours_Å": [1.533, 1.55, 1.568, 1.585, 1.601]}, "charge_-1": {"plane": ["(1 0 0)", "(1 0 0)", null, "(0 0 1)", "(0 0 1)"], "change_in_formation_energy_meV": [-901, -427, 0, -213, -430], "mean_distance_from_an_empty_site_of_N_to_its_neighbours_Å": [1.442, 1.449, 1.458, 1.472, 1.486]}, "(+1/0)_above_the_valence_band_eV": [4.154, 4.403, 4.636, 4.486, 4.35], "(0/-1)_above_the_valence_band_eV": [4.264, 4.474, 4.677, 4.499, 4.329], "notes": ["At +2%, the two levels of the charge 0 are in reverse order, so it isn't stable at any Fermi level there."]}, "uniaxial_stress_along_[1 1 0]_unless_another_is_named": {"strain_%": [-1.0, 0.0, 1.0], "stress_GPa": [-9.84, 0.0, 9.25], "volume_change_per_unit_strain": 0.79, "band_gap_eV": [5.718, 5.805, 5.655], "rise_of_the_valence_top_beyond_its_mean_slope_meV": [53, 0, 47], "what_spin–orbit_coupling_would_add_to_that_rise_meV": [-7, 0, -7], "charge_+1": {"change_in_formation_energy_meV": [28, 0, 55], "the_same_at_the_conduction_band_meV": [-58, 0, -94], "mean_distance_from_an_empty_site_of_N_to_its_neighbours_Å": [1.64, 1.649, 1.658]}, "charge_0": {"direction": ["[0 1 1]", null, "[1 1 0]"], "change_in_formation_energy_meV": [-118, 0, -29], "mean_distance_from_an_empty_site_of_N_to_its_neighbours_Å": [1.559, 1.568, 1.577]}, "charge_-1": {"direction": ["[0 1 1]", null, "[1 1 0]"], "change_in_formation_energy_meV": [-244, 0, -116], "mean_distance_from_an_empty_site_of_N_to_its_neighbours_Å": [1.453, 1.458, 1.464]}, "(+1/0)_above_the_valence_band_eV": [4.49, 4.636, 4.552], "(0/-1)_above_the_valence_band_eV": [4.551, 4.677, 4.589]}}, "run_times": ["r²SCAN relaxation and search for lower states of the perfect supercell, in the DFT code (256 atoms): 100 s on 8 vCPUs (AMD EPYC).", "r²SCAN relaxation, in the DFT code, 7 runs (255 atoms): 58 to 199 s each on 8 vCPUs (AMD EPYC).", "HSE06 relaxation and search for lower states of the perfect supercell, in the DFT code (256 atoms): 29 s on one H200.", "HSE06 relaxation and search for lower states, in the DFT code, 3 runs (255 atoms): 27 to 36 s each on one H200.", "HSE06 relaxations and searches for lower states under strain of the perfect supercell, in the DFT code (256 atoms): 44 s on one H100.", "HSE06 relaxations and searches for lower states under strain of the perfect supercell, in the DFT code, 4 runs (256 atoms): 46 to 103 s each on one H200.", "HSE06 relaxations and searches for lower states under strain, in the DFT code, 3 runs (255 atoms): 141 to 164 s each on one H200.", "DD-r²SCAN relaxation and search for lower states of the perfect supercell, in the DFT code (256 atoms): 29 s on one H200.", "DD-r²SCAN relaxation and search for lower states, in the DFT code, 3 runs (255 atoms): 32 to 45 s each on one H200.", "r²SCAN relaxation and search for lower states, in the DFT code, 3 runs (255 atoms): 146 to 252 s each on 8 vCPUs (AMD EPYC)."]}